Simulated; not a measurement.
{"title": "P dissolved in Ni₃Si, between its sites and at its vacancies", "series": ["Light impurities in Ni₃Si, at Ni vacancies", "Light impurities in Ni₃Si, at Si vacancies", "Light impurities in Ni₃Si, between the sites", "P in silicides, at vacancies", "P in silicides, between the sites"], "method": "Plane-wave PAW DFT in VASP 6.6.1, in a neutral periodic cell of the ideal crystal, of fixed size, with no spin–orbit coupling. The supercells have no spin, though PBEsol tested the guest's main structures for a moment. The learned potentials PET-MAD-S 1.6 and PET-OMat-S 1.0 proposed structures and shaped the optimiser's steps, and give none of the values. r²SCAN relaxed them with quicker settings: a coarse 2×2×2 k-mesh, a smearing of 0.2 eV, a cutoff of 400 eV, and softer PAW datasets, some with fewer semicore shells. Those also gave the guest's force constants, by central differences with the host held still. Its final energies are single points at 500 eV, with the recommended or harder datasets, on a 6×6×6 mesh in the coarse mesh's density (Harris's energy), extrapolated from a smearing of 0.1 eV to none. For those each structure was given any symmetry that it had within 0.1 Å, and stretched to those datasets' lattice, which was relaxed at 800 eV. r²SCAN+rVV10, PBEsol and RPBE gave single points at those structures on the coarse mesh, stretched to each one's own lattice (for r²SCAN+rVV10 only to first order, by the pressure), and take r²SCAN's correction for the mesh and its force constants. Each relaxed its own gases and elements.", "search": "Each potential relaxed the guest from starts all over the crystal and within 2.8 Å of each vacancy, and shook the lowest forms. Forms with a neighbour of another element in the vacancy, and the guest at that neighbour's site, were also sought. r²SCAN screened the unlike low ones by single points, and relaxed the likeliest. A lower form can be missed, and the guest meets no other defect or guest. Twenty random cases were searched again, harder and from another seed but with the same potentials. They gave no lower interstitial, and one trap that was 0.04 eV lower. ", "definitions": "A solution energy is that of putting one guest atom in the crystal, in the lowest form found, and is positive where that costs energy. It's static unless it has the zero-point energies, of the guest and the gas alone. At a vacancy the guest may take the empty site or lie beside it, and the removed atom joins its own pure element (face-centred cubic Ni; diamond-cubic Si), so those energies are lower in a crystal that is poor in that element, and the sites are not for one equilibrium. A binding energy is that gained when an interstitial guest meets a vacancy that is already there. A solubility is the guests per host atom in equilibrium with 1 bar of each named gas, for an ideal gas and guests that don't meet. Above about −2 it only says how far the guest's activity must fall for the solution to be dilute, and any compound that the guest forms with the host would cap it. Values at a temperature count the guest's own harmonic vibrations and its equivalent places, but not the host's vibrations, expansion, melting or changes of phase, which can be worth a decade or two. A relaxation volume is the defect's swelling of the crystal at a fixed shape: the rise in the cell's pressure times its volume, over the bulk modulus for an even scaling of the perfect crystal. A free crystal's can differ much where the crystal is anisotropic or its atoms shift under pressure, and a small one even in sign. The strain energy is roughly what the even swelling would release, and hasn't been taken off.", "known_errors": "We found no sound measurement for this sort of guest and host, so these values are unchecked. In tests, a still finer mesh moved solution and binding energies by up to 0.07 eV (6%) in eight cases, harder datasets at 600 eV by up to 0.04 eV (1%) in six, and a self-consistent density moved five solution energies by up to 0.03 eV (1%). Seventeen metals' vacancies were within 3% of a second program's. The fine mesh's own correction can be 0.6 eV (20 to 60%), so the other methods, which borrow it, aren't wholly independent. The cell's size wasn't tested. Relaxation volumes come from the coarse mesh, and were up to 12% off for five interstitials, and probably about 20% for copper's vacancy, though one doubtful test gave 50%.", "doubts": ["Some of these results are doubtful; see the notes after them."], "host": {"name": "Ni₃Si", "structure": "Cu₃Au type", "space_group": "Pm-3m (221)", "r²SCAN lattice constants, Å": [3.466, 3.466, 3.466], "r²SCAN bulk modulus, under a uniform stretch with no relaxation, GPa": 239, "supercell": "108 sites, about 10 Å or more from their images", "formation energy, eV per atom": {"r²SCAN": -0.44, "r²SCAN+rVV10": -0.46, "PBEsol": -0.53, "RPBE": -0.43}, "r²SCAN mean Bader charges, e": {"Ni": -0.16, "Si": 0.47}}, "forms": {"as an interstitial": {"solution energy, eV": {"from P₂ gas": {"static": {"r²SCAN": 1.99, "r²SCAN+rVV10": 1.92, "PBEsol": 1.67, "RPBE": 1.78}, "with zero-point energies": {"r²SCAN": 2.04, "r²SCAN+rVV10": 1.97, "PBEsol": 1.72, "RPBE": 1.84}}, "from PH₃, leaving H₂": {"static": {"r²SCAN": 2.96, "r²SCAN+rVV10": 2.89, "PBEsol": 2.74, "RPBE": 2.59}, "with zero-point energies": {"r²SCAN": 2.8, "r²SCAN+rVV10": 2.73, "PBEsol": 2.58, "RPBE": 2.44}}}, "agreement": "r²SCAN, r²SCAN+rVV10, PBEsol and RPBE put the static solution energy from P₂ gas from 1.67 to 1.99 eV, a spread of 16% of r²SCAN's value.", "log₁₀ of the solubility in this form": {"under P₂": {"100 °C": {"r²SCAN": -31.8, "r²SCAN+rVV10": -30.8, "PBEsol": -27.4, "RPBE": -29.1}, "400 °C": {"r²SCAN": -19.5, "r²SCAN+rVV10": -18.9, "PBEsol": -17.1, "RPBE": -18.0}, "800 °C": {"r²SCAN": -13.7, "r²SCAN+rVV10": -13.4, "PBEsol": -12.2, "RPBE": -12.8}}, "under PH₃ and H₂": {"100 °C": {"r²SCAN": -38.1, "r²SCAN+rVV10": -37.1, "PBEsol": -35.1, "RPBE": -33.3}, "400 °C": {"r²SCAN": -20.6, "r²SCAN+rVV10": -20.0, "PBEsol": -18.9, "RPBE": -17.9}, "800 °C": {"r²SCAN": -12.3, "r²SCAN+rVV10": -11.9, "PBEsol": -11.2, "RPBE": -10.7}}}, "r²SCAN's lowest form": {"form": "The guest lies 1.32 Å from the nearest site, which is one of Ni.", "guest's nearest atoms' distances, Å": {"Ni": [2.01, 2.01, 2.2, 2.2, 2.28, 2.28], "Si": [2.29, 2.29]}, "guest's Bader charge, e": -0.63, "guest's Bader volume, Å³": 12.0, "quanta of the guest's vibrations, meV": [42, 49, 63], "relaxation volume, Å³": 20.6, "strain energy of the fixed cell, eV": 0.28, "atoms around the guest (x y z from it, Å)": "Ni 0.00 1.89 -0.67; Ni 0.00 -0.67 1.89; Ni 0.00 -2.15 -0.45; Ni 0.00 -0.45 -2.15; Ni -1.65 1.11 1.11; Ni 1.65 1.11 1.11; Si -2.12 -0.62 -0.62; Si 2.12 -0.62 -0.62; Ni -1.76 -2.28 1.24; Ni 1.76 -2.28 1.24; Ni -1.76 1.24 -2.28; Ni 1.76 1.24 -2.28; Ni 0.00 3.03 1.36; Ni 0.00 1.36 3.03"}, "other low forms": [{"static energy over that form, eV": {"r²SCAN": 0.06, "r²SCAN+rVV10": 0.04, "PBEsol": 0.04, "RPBE": 0.09}, "in r²SCAN": {"form": "The guest lies 1.01 Å from the nearest site, which is one of Ni. Site with no atom of its own within 0.7 Å: Ni (1.0 Å from the guest). An atom of Ni (2.0 Å from the guest) lies off the sites, or shares one.", "guest's nearest atoms' distances, Å": {"Ni": [1.97, 2.1, 2.1, 2.31, 2.52, 2.52, 2.52, 2.52], "Si": [2.29, 2.29]}, "guest's Bader charge, e": -0.7, "guest's Bader volume, Å³": 12.3, "quanta of the guest's vibrations, meV": [38, 46, 60], "relaxation volume, Å³": 19.7, "strain energy of the fixed cell, eV": 0.26, "atoms around the guest (x y z from it, Å)": "Ni 0.00 1.97 0.00; Ni -1.94 -0.80 0.00; Ni 1.94 -0.80 0.00; Si 0.00 -0.87 -2.12; Si 0.00 -0.87 2.12; Ni 0.00 -2.31 0.00; Ni -1.60 0.99 -1.67; Ni 1.60 0.99 -1.67; Ni -1.60 0.99 1.67; Ni 1.60 0.99 1.67; Si 0.00 2.88 -1.96; Si 0.00 2.88 1.96; Ni -1.73 -2.48 -1.76; Ni 1.73 -2.48 -1.76; Ni -1.73 -2.48 1.76; Ni 1.73 -2.48 1.76"}}]}, "at the Ni vacancy": {"lone vacancy's formation energy, eV": {"r²SCAN+rVV10": 1.67, "PBEsol": 1.72, "RPBE": 1.45}, "solution energy, with the making of the vacancy, eV": {"from P₂ gas": {"static": {"r²SCAN": -0.56, "r²SCAN+rVV10": -0.74, "PBEsol": -0.89, "RPBE": -0.2}, "with zero-point energies": {"r²SCAN": -0.54, "r²SCAN+rVV10": -0.73, "PBEsol": -0.87, "RPBE": -0.18}}, "from PH₃, leaving H₂": {"static": {"r²SCAN": 0.42, "r²SCAN+rVV10": 0.23, "PBEsol": 0.18, "RPBE": 0.61}, "with zero-point energies": {"r²SCAN": 0.22, "r²SCAN+rVV10": 0.04, "PBEsol": -0.01, "RPBE": 0.42}}}, "binding energy, eV": {"static": {"r²SCAN": 4.13, "r²SCAN+rVV10": 4.33, "PBEsol": 4.28, "RPBE": 3.43}, "with zero-point energies": {"r²SCAN": 4.16, "r²SCAN+rVV10": 4.36, "PBEsol": 4.31, "RPBE": 3.47}}, "log₁₀ of the vacancies per host atom that would trap half of the guests": {"100 °C": {"r²SCAN": -56.6, "r²SCAN+rVV10": -59.3, "PBEsol": -58.6, "RPBE": -47.3}, "400 °C": {"r²SCAN": -31.6, "r²SCAN+rVV10": -33.1, "PBEsol": -32.7, "RPBE": -26.5}, "800 °C": {"r²SCAN": -20.0, "r²SCAN+rVV10": -21.0, "PBEsol": -20.7, "RPBE": -16.8}}, "in r²SCAN": {"form": "The guest is on a site of Si, 0.21 Å from its centre. An atom of Si (2.7 Å from the guest) stands on a site of Ni.", "guest's nearest atoms' distances, Å": {"Ni": [2.28, 2.34, 2.34, 2.34, 2.34, 2.47, 2.47, 2.47, 2.47, 2.52, 2.52], "Si": [2.69]}, "guest's Bader charge, e": -0.28, "guest's Bader volume, Å³": 12.3, "quanta of the guest's vibrations, meV": [23, 30, 33], "relaxation volume, Å³": 1.8, "strain energy of the fixed cell, eV": 0.0}}, "at the Si vacancy": {"lone vacancy's formation energy, eV": {"r²SCAN+rVV10": 3.87, "PBEsol": 4.1, "RPBE": 3.37}, "solution energy, with the making of the vacancy, eV": {"from P₂ gas": {"static": {"r²SCAN": -0.31, "r²SCAN+rVV10": -0.48, "PBEsol": -0.53, "RPBE": 0.03}, "with zero-point energies": {"r²SCAN": -0.3, "r²SCAN+rVV10": -0.47, "PBEsol": -0.52, "RPBE": 0.05}}, "from PH₃, leaving H₂": {"static": {"r²SCAN": 0.66, "r²SCAN+rVV10": 0.49, "PBEsol": 0.54, "RPBE": 0.84}, "with zero-point energies": {"r²SCAN": 0.46, "r²SCAN+rVV10": 0.29, "PBEsol": 0.34, "RPBE": 0.65}}}, "binding energy, eV": {"static": {"r²SCAN": 6.01, "r²SCAN+rVV10": 6.27, "PBEsol": 6.29, "RPBE": 5.12}, "with zero-point energies": {"r²SCAN": 6.05, "r²SCAN+rVV10": 6.31, "PBEsol": 6.33, "RPBE": 5.16}}, "log₁₀ of the vacancies per host atom that would trap half of the guests": {"100 °C": {"r²SCAN": -81.7, "r²SCAN+rVV10": -85.2, "PBEsol": -85.5, "RPBE": -69.8}, "400 °C": {"r²SCAN": -45.3, "r²SCAN+rVV10": -47.3, "PBEsol": -47.4, "RPBE": -38.8}, "800 °C": {"r²SCAN": -28.5, "r²SCAN+rVV10": -29.7, "PBEsol": -29.8, "RPBE": -24.4}}, "in r²SCAN": {"form": "The guest is on a site of Si, 0.0 Å from its centre.", "guest's nearest atoms' distances, Å": {"Ni": [2.44, 2.44, 2.44, 2.44, 2.44, 2.44, 2.44, 2.44, 2.44, 2.44, 2.44, 2.44]}, "guest's Bader charge, e": -0.28, "guest's Bader volume, Å³": 12.6, "quanta of the guest's vibrations, meV": [24, 24, 24], "relaxation volume, Å³": -0.4, "strain energy of the fixed cell, eV": 0.0, "atoms around the guest (x y z from it, Å)": "Ni 1.73 1.73 0.00; Ni -1.73 1.73 0.00; Ni 1.73 -1.73 0.00; Ni -1.73 -1.73 0.00; Ni 1.73 0.00 1.73; Ni -1.73 0.00 1.73; Ni 0.00 1.73 1.73; Ni 0.00 -1.73 1.73; Ni 1.73 0.00 -1.73; Ni -1.73 0.00 -1.73; Ni 0.00 1.73 -1.73; Ni 0.00 -1.73 -1.73; Si 3.48 0.00 0.00; Si -3.48 0.00 0.00; Si 0.00 3.48 0.00; Si 0.00 -3.48 0.00; Si 0.00 0.00 3.48; Si 0.00 0.00 -3.48"}}}, "notes_on_the_results": {"doubts": ["The fixed cell holds 0.28 eV of strain with the lowest interstitial, and in a larger one its energy would probably be lower by half of that or more."]}, "run_times": ["a perfect crystal, relaxed in r²SCAN in VASP, 4 runs (1 to 4 atoms): 64 to 166 s each on 32 vCPUs (AMD EPYC, Intel Xeon).", "a perfect crystal, relaxed in PBEsol in VASP, 3 runs (1 to 4 atoms): 35 to 103 s each on 32 vCPUs (AMD EPYC, Intel Xeon).", "a perfect crystal, relaxed in RPBE in VASP, 3 runs (1 to 4 atoms): 33 to 78 s each on 32 vCPUs (AMD EPYC, Intel Xeon).", "a perfect crystal, relaxed in r²SCAN+rVV10 in VASP, 3 runs (1 to 4 atoms): 77 to 178 s each on 32 vCPUs (AMD EPYC, Intel Xeon).", "a reference gas, relaxed in r²SCAN in VASP, with its vibrations, 3 runs (2 to 4 atoms): 186 to 377 s each on 16 vCPUs (AMD EPYC).", "a reference gas, relaxed in PBEsol in VASP, with its vibrations, 3 runs (2 to 4 atoms): 65 to 195 s each on 16 vCPUs (AMD EPYC, Intel Xeon).", "a reference gas, relaxed in RPBE in VASP, with its vibrations, 3 runs (2 to 4 atoms): 90 to 153 s each on 16 vCPUs (AMD EPYC).", "a reference gas, relaxed in r²SCAN+rVV10 in VASP, with its vibrations, 3 runs (2 to 4 atoms): 446 to 859 s each on 16 vCPUs (AMD EPYC).", "single points in r²SCAN and r²SCAN+rVV10 in VASP, with Bader charges by critic2, and r²SCAN's levels on the fine mesh, 9 runs (107 to 109 atoms): 1,628 to 5,620 s each on 32 vCPUs (AMD EPYC, Intel Xeon).", "a PBEsol single point in VASP, on the coarse mesh, 9 runs (107 to 109 atoms): 536 to 871 s each on 16 vCPUs (AMD EPYC, Intel Xeon).", "a RPBE single point in VASP, on the coarse mesh, 9 runs (107 to 109 atoms): 456 to 818 s each on 16 vCPUs (AMD EPYC, Intel Xeon).", "a search for forms and paths with the learned potential PET-MAD-S 1.6, which only proposes structures (109 atoms): 2,902 s on 8 vCPUs (AMD EPYC).", "a search for forms and paths with the learned potential PET-OMat-S 1.0, which only proposes structures (109 atoms): 933 s on 8 vCPUs (AMD EPYC).", "the choice of the next runs, with any further paths from the learned potential PET-MAD-S 1.6, 12 runs: 2 to 244 s each on 4 vCPUs (AMD EPYC, Intel Xeon).", "a r²SCAN single point in VASP, to screen a proposed structure, 53 runs (107 to 109 atoms): 559 to 2,043 s each on 16 vCPUs (AMD EPYC, Intel Xeon).", "a r²SCAN relaxation in VASP, with the guest's force constants, 9 runs (108 to 109 atoms): 1,255 to 5,870 s each on 32 vCPUs (AMD EPYC, Intel Xeon).", "a r²SCAN search for a saddle in VASP, with the guest's force constants and a descent to its ends, 8 runs (109 atoms): 1,423 to 11,814 s each on 32 vCPUs (AMD EPYC, Intel Xeon).", "a r²SCAN search for a saddle in VASP, from an elastic band, with the guest's force constants and a descent to its ends (109 atoms): 31,069 s on 32 vCPUs (AMD EPYC).", "PBEsol single points in VASP, with and without spin, 4 runs (108 to 109 atoms): 1,361 to 1,954 s each on 16 vCPUs (AMD EPYC, Intel Xeon).", "a search for single sites' forms with the learned potential PET-MAD-S 1.6, which only proposes structures, 2 runs (107 atoms): 235 to 257 s each on 4 vCPUs (Intel Xeon).", "a search for single sites' forms with the learned potential PET-OMat-S 1.0, which only proposes structures, 2 runs (107 atoms): 133 to 168 s each on 4 vCPUs (AMD EPYC, Intel Xeon).", "a r²SCAN relaxation in VASP, 2 runs (107 atoms): 927 to 1,092 s each on 32 vCPUs (AMD EPYC).", "a search for the guest's forms at a vacancy with the learned potential PET-MAD-S 1.6, which only proposes structures, 4 runs (108 atoms): 161 to 194 s each on 8 vCPUs (AMD EPYC, Intel Xeon).", "a search for the guest's forms at a vacancy with the learned potential PET-OMat-S 1.0, which only proposes structures, 2 runs (108 atoms): 87 to 210 s each on 8 vCPUs (AMD EPYC, Intel Xeon)."]}